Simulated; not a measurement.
{"formula": "NiCm6Si2S14", "space_group": "P3", "property": "magnetic ground state among collinear orders", "method": {"name": "r²SCAN", "program": "dft", "known_error": "On compounds of Ce, Yb and the actinides in our tests, it told rightly whether a magnet has a net moment or is an antiferromagnet in 29 of 41, and gave moments to 30 of 43 that have no magnetic order."}, "notes": ["The moments are spins alone, and a site's is that within a sphere whose radius is about 0.4 of its atom's shortest bond.", "A label such as Cm1 counts that element's sites, in the structure's order.", "The values with spin–orbit coupling rest on a further run, with no atom moved and the spins started along c. All the others leave it out.", "Nearly all the compounds of Cm from which the hull is built are copies of like elements' compounds, so a missing competing phase is likelier than usual."], "caution": "Some of these results are doubtful; see the notes after them.", "structure": {"cell": {"a": 10.019, "c": 5.701}, "sites": [["Ni", "1a", 0, 0, 0.0004], ["Cm", "3d", 0.1269, 0.3554, 0.727], ["Cm", "3d", 0.3563, 0.2306, 0.2276], ["Si", "1b", "1/3", "2/3", 0.138], ["Si", "1c", "2/3", "1/3", 0.6441], ["S", "1b", "1/3", "2/3", 0.5053], ["S", "1c", "2/3", "1/3", 0.0111], ["S", "3d", 0.0846, 0.242, 0.2336], ["S", "3d", 0.1092, 0.5853, 0.9947], ["S", "3d", 0.2408, 0.1537, 0.7636], ["S", "3d", 0.5222, 0.1094, 0.5002]], "relaxed_in": "r²SCAN", "starting_structure": "a guess, made by putting other elements into another crystal's structure, with its cell estimated from like compounds, by learned potentials and a fit to DFT's volumes"}, "values": {"magnetic_order": "antiferromagnetic", "kind_of_order_is_decided_in_this_method": true, "net_moment_μB_per_formula_unit": 0.0, "site_moments_μB": {"Ni": [1.4, -1.4], "Cm1": [6.69, -6.69], "Cm2": [6.69, -6.69], "S3": [0.06, -0.06], "S5": [0.07, -0.07]}, "with_spin_orbit": {"sizes_of_spin_moments_μB": {"Ni": 1.4, "Cm": 6.52}}, "without_it_on_the_same_k_points": {"sizes_of_spin_moments_μB": {"Ni": 1.4, "Cm": 6.69}}, "list_of_orders": [{"order": "the ground state's order (spins opposed in all of the Cm2–Ni pairs at 3.39 Å, all of the Cm1–Ni pairs at 3.49 Å, none of the Cm2–Cm2 pairs at 4.75 Å, half of the Cm1–Cm2 pairs at 5.49 Å, all of the Cm1–Cm1 pairs at 5.70 Å and all of the Cm2–Cm2 pairs at 5.70 Å)", "energy_meV_per_magnetic_atom": -16.0}, {"order": "spins opposed in all of the Cm2–Ni pairs at 3.39 Å, all of the Cm1–Ni pairs at 3.49 Å, 2/3 of the Cm2–Cm2 pairs at 4.75 Å, half of the Cm1–Cm2 pairs at 5.49 Å, all of the Cm1–Cm1 pairs at 5.70 Å and all of the Cm2–Cm2 pairs at 5.70 Å", "energy_meV_per_magnetic_atom": -15.7}, {"order": "spins opposed in all of the Cm2–Ni pairs at 3.39 Å, 1/3 of the Cm1–Ni pairs at 3.49 Å, 2/3 of the Cm2–Cm2 pairs at 4.75 Å, none of the Cm1–Cm2 pairs at 5.49 Å, none of the Cm1–Cm1 pairs at 5.70 Å and none of the Cm2–Cm2 pairs at 5.70 Å", "energy_meV_per_magnetic_atom": -14.1}, {"order": "Cm opposed to Ni (spins opposed in all of the Cm2–Ni pairs at 3.39 Å, all of the Cm1–Ni pairs at 3.49 Å, none of the Cm2–Cm2 pairs at 4.75 Å, none of the Cm1–Cm2 pairs at 5.49 Å, none of the Cm1–Cm1 pairs at 5.70 Å and none of the Cm2–Cm2 pairs at 5.70 Å)", "energy_meV_per_magnetic_atom": -12.6}, {"order": "parallel spins", "energy_meV_per_magnetic_atom": 0}]}, "ground_state": {"method": "r²SCAN", "program": "dft", "energy_above_hull_meV_per_atom": 0}, "notes_on_the_results": {"notes": ["By their coarse meshes of k-points, the list's energies can be several meV off.", "Spins are opposed in all of the Cm2–Ni pairs at 3.39 Å and in all of the Cm1–Ni pairs at 3.49 Å. The spins form alternating (001) layers, 1.3 to 2.8 Å apart. The pairs that S bridges at over 140° are Cm–S–Ni at 5.19 Å (141°) and 5.41 Å (141°), all parallel; Cm–S–Cm at 5.41 to 5.50 Å (140 to 157°), all parallel; and Cm–S–Cm at 5.70 Å (140 to 142°), all opposed.", "This is the lowest state found from 32 collinear starts. The list's distances and energies, per Ni or Cm atom, are from rougher runs with fewer k-points, on the structure relaxed from parallel spins. With the full k-points, and relaxed only where that promised a gain, this state lies 16.1 meV per Ni or Cm atom below parallel spins. Relaxing this order promised next to no gain, so its structure is the one to which the parallel start relaxed. The list leaves out further states, from −13.9 up.", "Without a U, the gap in r²SCAN of a compound with moments on an open d shell can be several times too narrow."]}}